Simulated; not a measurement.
{"formula": "KAg3Po2", "space_group": "C2/m", "property": "plasma frequency and Fermi velocity", "method": {"name": "r²SCAN+rVV10", "program": "The DFT code and BoltzTraP2 26.3.1", "known_error": "In our tests on 28 metals, its plasma frequencies missed the measured ones by 13% in the median and were mostly too high, most of all in the magnets Fe and FeSn, at 1.7 and 2.6 times the measured."}, "notes": ["The remaining notes are on the crystal's structure and ground state.", "Rough estimates, from structures that learned potentials relaxed, put some other structures of this formula higher, and DFT didn't calculate them.", "Nearly all the compounds of Po from which the hull is built are copies of like elements' compounds, so a missing competing phase is likelier than usual."], "caution": "Some of these results are doubtful; see the notes after them.", "structure": {"cell": {"a": 17.658, "b": 4.617, "c": 9.163, "beta": 113.4}, "sites": [["K", "4i", 0.1343, 0, 0.0486], ["Ag", "4i", 0.059, 0, 0.4175], ["Ag", "4i", 0.3053, 0, 0.5293], ["Ag", "4i", 0.4167, 0, 0.3799], ["Po", "4i", 0.2064, 0, 0.7169], ["Po", "4i", 0.4788, 0, 0.7886]], "relaxed_in": "r²SCAN+rVV10", "starting_structure": "a guess, made by putting other elements into another crystal's structure, with its cell estimated from like compounds, by learned potentials and a fit to DFT's volumes"}, "values": {"plasma_frequency_eV": null, "rms_fermi_velocity_1e5_m_per_s": null, "resistivity_times_mean_free_path_1e-16_ohm_m2": null}, "ground_state": {"method": "r²SCAN+rVV10", "program": "dft", "energy_above_hull_meV_per_atom": 10, "magnetic_order": "none"}, "notes_on_the_results": {"notes": ["BoltzTraP2 interpolated the bands from 1234 irreducible k-points. The sums over the Fermi surface are at 300 K, without spin–orbit coupling. The plasma frequency is Drude's, unscreened. All electrons are taken to have one mean free path λ, which isn't calculated. Correlations that make electrons heavier are left out. The figures below failed a check, so they are only a guide, and aren't given as values.", "The plasma frequency is 0.45 eV along b, 0.39 at 8° from the normal to the ab plane and 0.28 at 8° from a, with a root mean square of 0.38. The root-mean-square velocity is 3.37 × 10⁵ m/s. On their own k-mesh, these sums have 0.014 states per eV and atom at the Fermi level.", "The resistivity times λ is 855 × 10⁻¹⁶ Ω m² along b, 1800 at 9° from the normal to the ab plane and 3100 at 9° from a, with a harmonic mean of 1500. A product of over 999 isn't given as a value, since it is only rough, and the k-mesh's noise can make it far too low.", "With under 0.02 states per eV and atom at the Fermi level the sums are unsure, since the k-meshes may miss or misjudge such small pockets of carriers.", "The remaining notes are on the crystal's structure and ground state.", "The ground state's bands, in r²SCAN+rVV10, touch or overlap only slightly, and that functional can close a real gap."]}, "run_times": {"this_property": ["r²SCAN+rVV10 single point with band energies, 8 runs (12 atoms, 144 k-points): from 35 s (bands at 58 k-points) to 3.8 min (bands at 617 k-points) on 16 vCPUs (Intel Xeon), summing to 13 min.", "BoltzTraP2, band interpolation and Boltzmann transport, 4 runs (12 atoms, 4 bands): from 3 s (58 irreducible k-points) to 8 s (1,234 irreducible k-points) on 4 vCPUs (AMD EPYC), summing to 19 s.", "Together these used 3.6 vCPU-hours."]}}